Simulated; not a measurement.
{"material": "Cmc2₁ SrBi₂Ta₂O₉(100) on Fm-3m NaH(100)", "family": "junctions of semiconductors and insulators", "design": {"substrate": "NaH", "film": "SrBi2Ta2O9", "fit": 1}, "method": "One abrupt interface between two stoichiometric slabs in vacuum, at 0 K, with the film strained to the substrate. Indices are on the axes of each space group's standard setting. Each crystal was relaxed beforehand in r²SCAN+rVV10 in VASP. The learned potential PET-MAD ranked its faces and endings, and with D3 chose the arrangement, and but for magnetic metals and some other magnets set the film's thinning and inner displacements and each slab's far face, which DFT holds as they are. r²SCAN+rVV10 in our DFT code (PAW, 480 eV, dipole correction) relaxed up to 6 Å on each side of the interface, and the same atoms of each slab alone, for up to three pairs of endings. The values are those of the pair with the highest work of separation less the cost of its two cuts, which is the potential's less what the bare slabs gain in DFT. Band edges are those of the unstrained bulk crystals in HSE06, plus any spin–orbit shift from r²SCAN in VASP, lined up by the atoms' potentials in each slab's middle, and followed to the interface along any field there.", "check_against_measurements": {"summary": "The valence offsets were compared with published measurements on 103 pairs, whatever face was measured, and the conduction offsets on 40, many of them derived from measured gaps. They were 0.91 and 0.93 eV off (root mean square). Half of the valence offsets were within 0.38 eV, but 19 missed by over 1 eV, and the worst by 3.9 eV. Sorted afterwards, those with a face that is said to be made neutral by a partly filled plane, or with a warning of a field, did no better than predicting no change, and those with a gap of over 6 eV were about 1.2 eV off. The work and the dipole are unchecked. About a fifth of the library was added after this comparison: most of its magnets, ordered alloys and semimetals, every crystal of over 24 atoms, and those with Pr, Nd or a noble gas.", "properties": {"valence offset": {"bar": "missed, with a mean error in a change of 0.92 eV, against a bar of 0.35 and 1.76 for predicting no change", "least_change_taken_as_resolved": "0.95 eV"}, "conduction offset": {"bar": "missed, with a mean error in a change of 0.70 eV, against a bar of 0.35 and 1.42 for predicting no change", "least_change_taken_as_resolved": "0.95 eV"}}}, "known_limit": "Our DFT code often warns that a k-mesh, which is shifted off Γ, lacks the crystal's symmetry. For 107 bulk crystals with that warning, the HSE06 gaps were within 0.1 eV of VASP's. Its effect on the slabs is untested.", "warnings": ["Only those faces of SrBi₂Ta₂O₉ that have small cells were tried, so it may have one of lower energy.", "Nothing tests how far the two crystals would react in time, or whether this interface could be grown. Other faces, endings or oxygen contents can give very different values."], "caution": "Some of these results are doubtful; see the notes after them.", "substrate": {"formula": "NaH", "space_group": "Fm-3m", "lattice_lengths_A": [4.759, 4.759, 4.759], "face": "(100)", "cells_in_the_ending": 1, "outer_planes_before_relaxing": "NaH, NaH at 2.4 Å", "on_the_relaxed_bare_face": "each element's outermost atom lies at a depth of 0.0 Å for H and 0.0 Å for Na", "hse06_gap_eV": 4.9, "r2scan_rvv10_gap_without_spin_orbit_coupling_eV": 4.4, "spin_orbit_coupling_included": false, "bare_ionisation_energy_eV": 5.02, "bare_electron_affinity_eV": 0.13}, "film": {"formula": "SrBi2Ta2O9", "space_group": "Cmc2_1", "lattice_lengths_A": [24.755, 5.533, 5.518], "face": "(100)", "cells_in_the_ending": 1, "outer_planes_before_relaxing": "O₂, Bi₂ at 1.3 Å, O₂ at 2.3 Å (the cut goes through a plane of O₄, and leaves it partly filled, with O₂)", "on_the_relaxed_bare_face": "each element's outermost atom lies at a depth of 0.0 Å for O, 0.7 Å for Bi, 4.2 Å for Ta and 6.4 Å for Sr", "note": "The lattice lengths are the unstrained crystal's, and the bare levels the strained film's.", "hse06_gap_eV": 3.74, "r2scan_rvv10_gap_without_spin_orbit_coupling_eV": 2.9, "spin_orbit_coupling_included": true, "bare_ionisation_energy_eV": 7.46, "bare_electron_affinity_eV": 3.72}, "fit": "2 cells of SrBi₂Ta₂O₉(100) on 5 of NaH(100), with [011] along [01-3], in 56.6 Å² and 192 atoms; the film is strained by −3.6% and −3.8% in the plane and +3.2% along its normal", "values": {"valence_offset_eV": -0.81, "conduction_offset_eV": -1.97, "work_of_separation_J_per_m2": 0.85, "shortest_distance_across_A": 1.94, "interface_dipole_eV": 1.62, "alignment": "staggered (type II), with the lower conduction edge in SrBi₂Ta₂O₉ and the higher valence edge in NaH"}, "standard_errors": {}, "definitions": {"valence_offset_eV": "The film's valence edge less the substrate's.", "conduction_offset_eV": "The film's conduction edge less the substrate's.", "work_of_separation_J_per_m2": "The energy to part the interface into two relaxed slabs, with the film still strained.", "shortest_distance_across_A": "The shortest distance between an atom of the substrate and one of the film.", "interface_dipole_eV": "How far joining raises the film's levels against the substrate's, from where a common vacuum level puts them."}, "search": ["the learned potential PET-MAD, with D3's dispersion, relaxed 32 placings, and has a work of separation of 0.98 J/m² for this one", "NaH ends, before relaxing and in one cell of its face, in NaH, NaH at 2.4 Å", "SrBi₂Ta₂O₉ ends, before relaxing and in one cell of its face, in O₂, Bi₂ at 1.3 Å, O₂ at 2.3 Å (the cut goes through a plane of O₄, and leaves it partly filled, with O₂)"], "other_endings": [], "bonding": "shortest distance across 1.94 Å (Bi–H, the film's atom first); contacts within 1.17 times their covalent radii and 0.7 Å of both atoms' shortest: Bi–H 1.8 per nm² at 1.94 Å, O–Na 10.6 per nm² at 2.24–2.64 Å", "structure": {"cell_A": [[3.365, 6.73, 0.0], [-6.73, 3.365, 0.0], [0.0, 0.0, 57.6]], "symbols": "Na H Na H Na H Na H Na H Na H Na H Na H Na H Na H Na H Na H Na H Na H Na H Na H Na H Na H Na H Na H Na H Na H Na H Na H Na H Na H Na H Na H Na H Na H Na H Na H Na H Na H Na H Na H Na H Na H Na H Na H O O Bi Bi O O Ta Ta O O O O Sr Sr O O O O O O Ta Ta O O Bi Bi O O O O Bi Bi O O Ta Ta O O O O Sr Sr O O O O Ta Ta O O O O Bi Bi O O O O Bi Bi O O Ta Ta O O O O Sr Sr O O O O O O Ta Ta O O Bi Bi O O O O Bi Bi O O Ta Ta O O O O Sr Sr O O O O Ta Ta O O O O Bi Bi O O", "substrate_atoms": 80, "positions_from_the_learned_potential_A": [[-1.68, 5.05, 6.69], [-3.37, 3.37, 6.67], [0.01, 6.74, 9.06], [-1.68, 5.05, 9.06], [-1.68, 5.05, 11.43], [-3.37, 6.73, 11.43], [-3.37, 3.37, 13.81], [-1.68, 5.05, 13.81], [-1.68, 5.05, 16.19], [-0.0, 3.37, 16.19], [-3.37, 3.37, 18.57], [-1.68, 5.05, 18.57], [-1.7, 5.03, 21.02], [-3.29, 3.27, 20.99], [-3.43, 3.41, 23.44], [-1.67, 4.94, 23.51], [-1.68, 8.41, 6.69], [-3.37, 6.73, 6.67], [-3.36, 3.37, 9.06], [-1.68, 8.42, 9.06], [-1.68, 8.41, 11.43], [-3.37, 10.1, 11.43], [-3.37, 6.73, 13.81], [-1.68, 8.41, 13.81], [-1.68, 8.41, 16.19], [-0.0, 6.73, 16.19], [-3.37, 6.73, 18.57], [-1.68, 8.41, 18.57], [-1.73, 8.42, 20.98], [-3.38, 6.73, 20.91], [-3.5, 6.66, 23.38], [-1.86, 8.27, 23.26], [-5.05, 5.05, 6.69], [-0.0, 0.0, 6.67], [-3.36, 6.74, 9.06], [-5.04, 5.05, 9.06], [-5.05, 5.05, 11.43], [-0.0, 3.37, 11.43], [0.0, 0.0, 13.81], [-5.05, 5.05, 13.81], [-5.05, 5.05, 16.19], [-3.37, 3.37, 16.19], [0.0, 0.0, 18.57], [-5.05, 5.05, 18.57], [-5.05, 5.01, 20.85], [3.33, 6.75, 20.88], [-6.42, 3.32, 23.66], [-5.01, 5.0, 22.9], [1.68, 5.05, 6.69], [-0.0, 3.37, 6.67], [-6.72, 3.37, 9.06], [1.69, 5.05, 9.06], [1.68, 5.05, 11.43], [-0.0, 6.73, 11.43], [0.0, 3.37, 13.81], [1.68, 5.05, 13.81], [1.68, 5.05, 16.19], [-3.37, 6.73, 16.19], [0.0, 3.37, 18.57], [1.68, 5.05, 18.57], [1.7, 5.11, 20.98], [-0.02, 3.39, 20.95], [0.36, 3.38, 23.28], [1.51, 5.32, 23.32], [-1.68, 1.68, 6.69], [-0.0, 6.73, 6.67], [0.01, 3.37, 9.06], [-1.68, 1.69, 9.06], [-1.68, 1.68, 11.43], [-3.37, 3.37, 11.43], [0.0, 6.73, 13.81], [-1.68, 1.68, 13.81], [-1.68, 1.68, 16.19], [-0.0, 0.0, 16.19], [0.0, 6.73, 18.57], [-1.68, 1.68, 18.57], [-1.64, 1.66, 20.87], [-0.01, 6.79, 20.98], [-0.23, 6.76, 23.37], [-0.96, 1.88, 24.05], [-3.15, 9.78, 50.93], [-1.44, 1.93, 50.92], [-1.46, 6.49, 49.86], [-2.49, 3.34, 49.86], [-2.44, 8.57, 48.51], [-2.95, 5.59, 48.5], [-1.87, 8.73, 46.72], [-3.51, 5.39, 46.71], [-0.33, 7.51, 46.79], [-4.01, 3.48, 46.78], [-3.41, 9.76, 46.21], [-1.22, 2.08, 46.22], [-2.7, 2.96, 44.52], [0.62, 1.25, 44.52], [-3.72, 5.3, 44.53], [-1.65, 8.77, 44.53], [-1.27, 2.12, 42.7], [-3.4, 9.81, 42.72], [-4.0, 3.49, 42.36], [-0.35, 7.5, 42.34], [-3.53, 5.38, 42.31], [-1.85, 8.75, 42.32], [-3.26, 5.45, 40.45], [-2.11, 8.67, 40.45], [-2.63, 3.11, 39.44], [-1.13, 6.41, 39.43], [-4.38, 3.86, 38.14], [-0.21, 8.05, 38.14], [-1.05, 2.16, 38.13], [-3.53, 9.75, 38.13], [1.39, 7.25, 36.85], [-1.78, 9.0, 36.83], [-2.95, 2.78, 35.83], [-5.78, 4.62, 35.83], [-2.69, 2.86, 33.96], [-6.05, 4.54, 33.96], [-1.19, 1.61, 33.94], [-3.16, 9.38, 33.92], [-4.24, 3.92, 33.56], [-0.43, 8.01, 33.58], [-1.85, 8.85, 31.75], [-3.58, 5.46, 31.75], [0.49, 1.1, 31.75], [-2.49, 2.88, 31.75], [-0.43, 7.99, 29.96], [-4.23, 3.93, 29.98], [-6.06, 4.55, 29.6], [-2.7, 2.85, 29.6], [-3.12, 9.37, 29.58], [-1.19, 1.59, 29.54], [-5.71, 4.76, 27.73], [-3.11, 2.78, 27.72], [-1.32, 8.67, 26.53], [-1.18, 1.73, 25.97], [0.24, 7.87, 25.34], [-4.42, 3.74, 25.42], [-1.47, 4.73, 50.93], [-3.12, 6.98, 50.92], [0.23, 1.44, 49.86], [-4.18, 8.38, 49.86], [-0.76, 3.52, 48.51], [2.1, 7.27, 48.5], [-0.19, 3.68, 46.72], [1.54, 7.07, 46.71], [-5.38, 5.83, 46.79], [1.03, 5.17, 46.78], [-1.72, 4.71, 46.21], [-2.9, 7.13, 46.22], [-4.38, 8.01, 44.52], [-1.06, 6.3, 44.52], [1.33, 6.98, 44.53], [0.03, 3.72, 44.53], [-2.95, 7.17, 42.7], [-1.71, 4.77, 42.72], [1.05, 5.17, 42.36], [-5.4, 5.82, 42.34], [1.52, 7.07, 42.31], [-0.17, 3.7, 42.32], [1.79, 7.14, 40.45], [-0.43, 3.62, 40.45], [-4.31, 8.16, 39.44], [0.55, 1.36, 39.43], [0.67, 5.54, 38.14], [1.47, 3.0, 38.14], [-2.74, 7.21, 38.13], [-1.85, 4.7, 38.13], [-3.66, 5.57, 36.85], [-0.1, 3.95, 36.83], [2.1, 4.46, 35.83], [-0.74, 6.3, 35.83], [-4.37, 7.91, 33.96], [-1.01, 6.23, 33.96], [-2.88, 6.65, 33.94], [-1.47, 4.33, 33.92], [0.81, 5.61, 33.56], [1.25, 2.96, 33.58], [-0.17, 3.8, 31.75], [1.47, 7.14, 31.75], [-1.19, 6.14, 31.75], [-4.18, 7.93, 31.75], [1.28, 2.95, 30.01], [0.82, 5.6, 29.97], [-0.98, 6.21, 29.47], [-4.35, 7.9, 29.61], [-1.46, 4.3, 29.55], [-2.87, 6.64, 29.54], [-0.68, 6.37, 27.67], [2.03, 4.41, 27.75], [1.01, 5.17, 26.05], [-3.98, 5.38, 26.66], [-4.96, 6.64, 25.27], [2.7, 6.44, 25.81]], "relaxed_positions_A": [[-1.68, 5.05, 6.69], [-3.37, 3.37, 6.67], [0.01, 6.74, 9.06], [-1.68, 5.05, 9.06], [-1.68, 5.05, 11.43], [-3.37, 6.73, 11.43], [-3.37, 3.37, 13.81], [-1.68, 5.05, 13.81], [-1.68, 5.05, 16.19], [0.0, 3.37, 16.19], [-3.37, 3.37, 18.57], [-1.68, 5.05, 18.57], [-1.7, 5.03, 21.02], [-3.28, 3.26, 21.01], [-3.44, 3.42, 23.48], [-1.64, 4.92, 23.52], [-1.68, 8.41, 6.69], [-3.37, 6.73, 6.67], [-3.36, 3.37, 9.06], [-1.68, 8.42, 9.06], [-1.68, 8.41, 11.43], [-3.37, 10.1, 11.43], [-3.37, 6.73, 13.81], [-1.68, 8.41, 13.81], [-1.68, 8.41, 16.19], [0.0, 6.73, 16.19], [-3.37, 6.73, 18.57], [-1.68, 8.41, 18.57], [-1.73, 8.43, 20.99], [-3.37, 6.74, 20.94], [-3.49, 6.64, 23.43], [-1.86, 8.27, 23.33], [-5.05, 5.05, 6.69], [-0.0, 0.0, 6.67], [-3.36, 6.74, 9.06], [-5.04, 5.05, 9.06], [-5.05, 5.05, 11.43], [0.0, 3.37, 11.43], [0.0, 0.0, 13.81], [-5.05, 5.05, 13.81], [-5.05, 5.05, 16.19], [-3.37, 3.37, 16.19], [0.0, 0.0, 18.57], [-5.05, 5.05, 18.57], [-5.04, 5.01, 20.85], [3.33, 6.74, 20.9], [-6.39, 3.33, 23.74], [-5.01, 4.99, 22.92], [1.68, 5.05, 6.69], [-0.0, 3.37, 6.67], [-6.72, 3.37, 9.06], [1.69, 5.05, 9.06], [1.68, 5.05, 11.43], [0.0, 6.73, 11.43], [0.0, 3.37, 13.81], [1.68, 5.05, 13.81], [1.68, 5.05, 16.19], [-3.37, 6.73, 16.19], [0.0, 3.37, 18.57], [1.68, 5.05, 18.57], [1.7, 5.12, 20.98], [-0.01, 3.4, 20.96], [0.35, 3.38, 23.29], [1.51, 5.34, 23.49], [-1.68, 1.68, 6.69], [-0.0, 6.73, 6.67], [0.01, 3.37, 9.06], [-1.68, 1.69, 9.06], [-1.68, 1.68, 11.43], [-3.37, 3.37, 11.43], [0.0, 6.73, 13.81], [-1.68, 1.68, 13.81], [-1.68, 1.68, 16.19], [0.0, 0.0, 16.19], [0.0, 6.73, 18.57], [-1.68, 1.68, 18.57], [-1.63, 1.67, 20.88], [-0.0, 6.77, 21.02], [-0.23, 6.78, 23.41], [-0.95, 1.85, 24.08], [-3.17, 9.77, 50.97], [-1.45, 1.93, 50.96], [-1.47, 6.48, 49.9], [-2.51, 3.33, 49.9], [-2.45, 8.56, 48.54], [-2.96, 5.58, 48.54], [-1.89, 8.72, 46.76], [-3.52, 5.38, 46.75], [-0.34, 7.51, 46.83], [-4.03, 3.48, 46.82], [-3.42, 9.75, 46.25], [-1.23, 2.07, 46.26], [-2.71, 2.95, 44.56], [0.61, 1.25, 44.56], [-3.73, 5.29, 44.56], [-1.67, 8.76, 44.56], [-1.28, 2.11, 42.74], [-3.41, 9.81, 42.75], [-4.01, 3.48, 42.4], [-0.36, 7.49, 42.37], [-3.54, 5.38, 42.35], [-1.86, 8.74, 42.35], [-3.27, 5.45, 40.49], [-2.13, 8.66, 40.49], [-2.64, 3.1, 39.48], [-1.14, 6.4, 39.46], [-4.39, 3.85, 38.18], [-0.23, 8.04, 38.18], [-1.07, 2.15, 38.17], [-3.55, 9.74, 38.17], [1.38, 7.25, 36.89], [-1.8, 8.99, 36.87], [-2.97, 2.77, 35.87], [-5.8, 4.61, 35.86], [-2.7, 2.85, 34.0], [-6.07, 4.54, 34.0], [-1.21, 1.6, 33.98], [-3.17, 9.37, 33.96], [-4.25, 3.92, 33.6], [-0.44, 8.0, 33.61], [-1.87, 8.84, 31.79], [-3.6, 5.45, 31.79], [0.48, 1.09, 31.79], [-2.51, 2.87, 31.79], [-0.46, 8.0, 29.99], [-4.24, 3.94, 30.0], [-6.08, 4.54, 29.63], [-2.71, 2.84, 29.64], [-3.13, 9.36, 29.61], [-1.21, 1.57, 29.59], [-5.74, 4.77, 27.76], [-3.11, 2.76, 27.75], [-1.31, 8.67, 26.55], [-1.17, 1.75, 26.01], [0.25, 7.89, 25.36], [-4.43, 3.75, 25.46], [-1.49, 4.73, 50.97], [-3.14, 6.97, 50.96], [0.21, 1.43, 49.9], [-4.19, 8.38, 49.9], [-0.77, 3.51, 48.54], [2.09, 7.26, 48.54], [-0.21, 3.68, 46.76], [1.53, 7.06, 46.75], [-5.39, 5.82, 46.83], [1.02, 5.16, 46.82], [-1.74, 4.71, 46.25], [-2.92, 7.12, 46.26], [-4.39, 8.0, 44.56], [-1.07, 6.29, 44.56], [1.32, 6.98, 44.56], [0.02, 3.71, 44.56], [-2.97, 7.16, 42.74], [-1.73, 4.76, 42.75], [1.03, 5.17, 42.4], [-5.41, 5.81, 42.37], [1.51, 7.06, 42.35], [-0.18, 3.69, 42.35], [1.77, 7.13, 40.49], [-0.44, 3.62, 40.49], [-4.32, 8.15, 39.48], [0.54, 1.35, 39.46], [0.66, 5.53, 38.18], [1.46, 2.99, 38.18], [-2.75, 7.2, 38.17], [-1.87, 4.69, 38.17], [-3.67, 5.56, 36.89], [-0.12, 3.94, 36.87], [2.08, 4.45, 35.87], [-0.75, 6.29, 35.86], [-4.39, 7.9, 34.0], [-1.02, 6.22, 34.0], [-2.89, 6.65, 33.98], [-1.49, 4.32, 33.96], [0.8, 5.6, 33.6], [1.24, 2.95, 33.61], [-0.19, 3.79, 31.79], [1.45, 7.14, 31.79], [-1.21, 6.14, 31.79], [-4.19, 7.92, 31.79], [1.26, 2.95, 30.05], [0.82, 5.61, 29.99], [-0.99, 6.2, 29.49], [-4.37, 7.89, 29.62], [-1.47, 4.29, 29.59], [-2.88, 6.62, 29.58], [-0.71, 6.39, 27.69], [2.02, 4.39, 27.76], [1.02, 5.17, 26.02], [-4.0, 5.39, 26.71], [-4.95, 6.62, 25.29], [2.7, 6.45, 25.91]], "largest_force_eV_per_A": 0.025}, "notes_on_the_results": {"warnings": ["In the slab of SrBi₂Ta₂O₉, the elements' potentials have shifted from the bulk's by amounts that differ by 0.65 eV, and their mean places its edges.", "SrBi₂Ta₂O₉'s bare levels, and so the dipole, are those of its partly filled plane, and may be far from a real surface's. So may the line-up, where the crystals hardly bond.", "The joined cell has rearranged, moving an atom of O in SrBi₂Ta₂O₉ by 2.3 Å, and another search could end elsewhere.", "Alone, the slab of SrBi₂Ta₂O₉ has rearranged, moving an atom of O by 2.2 Å, much as in the joined cell. Its bare levels are that slab's, and the work is measured against it.", "In the joined cell, through much of the slab of SrBi₂Ta₂O₉, some distances between neighbours have changed by about 0.4 Å beyond any strain, so it may no longer have the structure that is named."]}, "run_times": ["structure search with the learned potential PET-MAD and D3 (192 atoms): 609 s on 16 vCPUs (AMD EPYC).", "r²SCAN+rVV10 potentials and edges of a bulk crystal in our DFT code, 2 runs (2 to 28 atoms): 5 to 16 s each on 16 vCPUs (AMD EPYC).", "HSE06 band edges of a bulk crystal in our DFT code (2 atoms): 4 s on 16 vCPUs (AMD EPYC).", "HSE06 band edges of a bulk crystal in our DFT code (28 atoms): 33 s on 60 vCPUs (AMD EPYC).", "r²SCAN+rVV10 relaxation of a slab in our DFT code, 3 runs (80 to 192 atoms): 22 to 244 s each on 16 vCPUs (AMD EPYC).", "r²SCAN+rVV10 single point of a slab in our DFT code, 3 runs (80 to 192 atoms): 26 to 332 s each on 16 vCPUs (AMD EPYC)."]}